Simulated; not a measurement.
{"formula": "BaAu2SnBi", "space_group": "P2_1/m", "property": "Bader charges", "method": {"name": "r²SCAN+rVV10, with Bader's analysis of the density", "program": "our DFT code", "known_error": "In our tests on over 100 crystals, our DFT code's and VASP's mean charges of an element differed by 0.01 e in the median, and by about 0.3 e at most, in perchlorates, where our DFT code's match a calculation with all the electrons."}, "notes": ["A Bader charge is not an oxidation state: in a salt it's usually smaller, and in an alloy it also counts how the atoms share the space.", "Our own script averages the atoms' charges, and gives any maximum of the density on a bond between two like atoms of a non-metal or metalloid to those atoms.", "Electrons between the atoms, as in an electride, count as an atom's unless the density has a maximum there.", "The values leave out spin–orbit coupling."], "values": {"mean_charges_e": {"Ba": 1.33, "Au": -0.89, "Sn": 0.39, "Bi": 0.06}, "mean_basin_volumes_Å3": {"Ba": 27.4, "Au": 27.8, "Sn": 23.2, "Bi": 29.5}}, "structure": {"cell": {"a": 4.887, "b": 4.854, "c": 11.44, "beta": 90.83}, "sites": [["Ba", "2e", 0.2439, 0.25, 0.2371], ["Au", "2e", 0.2507, 0.25, 0.6504], ["Au", "2e", 0.7848, 0.25, 1.0004], ["Sn", "2e", 0.2791, 0.25, 0.884], ["Bi", "2e", 0.7486, 0.25, 0.5002]], "relaxed_in": "r²SCAN+rVV10", "starting_structure": "a guess, made by putting other elements into another crystal's structure, and relaxing or resizing it with learned potentials"}, "ground_state": {"method": "r²SCAN+rVV10", "program": "our DFT code", "energy_above_hull_meV_per_atom": 0, "magnetic_order": "none"}, "run_times": {"this_property": ["Our DFT code, r²SCAN+rVV10 single point with Bader charges (10 atoms, 294 k-points): 22 s on 16 vCPUs (AMD EPYC)."]}}